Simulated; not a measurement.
{"series": "Reactions of Ti(CH3)Cl3 in the gas: insertion at Ti–Cl", "what_changes": "the other molecule", "about": "These values are gathered from the members' own records, and the series may have further members that aren't given here. A pair of members is compared in the methods that have both. The methods disagree on it if two put it in opposite orders, each by more than any stated margin, and it's otherwise too close to tell if one is within that margin. Signs are counted likewise. A percentage is null where the mean size is within the margin. Agreement between methods doesn't show that they're right.", "quantities": [{"quantity": "the reaction's enthalpy at 298 K, in kJ/mol", "methods_and_checks": ["Single points in def2-TZVPD in PySCF, on ωB97X-D3(BJ) structures (or in a few cases ωB97X-V's) that the learned potential OrbMol-v2 proposed, with harmonic thermal terms. Each is one reaction of free molecules in the gas, which was listed by rule, and the pair may react faster in another way. Against measurements on small molecules, ωB97M-V missed three of our five marks. Its reaction enthalpies are off by 7 kJ/mol on average (8%) in 27 cases with no transition metal, which passed, and by 20 (24%) in 14 with one, which missed. Its 16 rates of abstraction are off threefold on average, which passed. Its 12 other rates are off twentyfold, and their changes between like cases by 106%, which missed. The worst are its only two of transition metals: Ti(NMe2)4 with NH3 is ten million times too slow, for no known reason, and Fe(CO)4 with H2, which changes spin, 20,000 times too fast. Its 20 activation energies are off by 7 kJ/mol (42%), which missed. In that order CCSD(T), which lacks that Ti case, is off by 6%, 16%, elevenfold, eightfold and 21%. Four more cases have no calculated rate. Nearly all the rates are of silanes and germanes, and none is of Mo, W, Ru, Rh or Ir, nor of an exchange between centres, a silylation, an addition to an oxo or a transfer of O."], "members": [{"member": "Ti(CH3)Cl3 + SiCl2 → Ti(SiCl3)(CH3)Cl2", "ωB97M-V": -53.1, "PW6B95-D3(BJ)": -55.6, "PBE0-D3(BJ)": -69.3, "r²SCAN-D4": -59.2}, {"member": "Ti(CH3)Cl3 + SiF2 → Ti(SiClF2)(CH3)Cl2", "note": "Its own record has doubts.", "ωB97M-V": -41.2, "PW6B95-D3(BJ)": -43.5, "PBE0-D3(BJ)": -56.0, "r²SCAN-D4": -51.0}, {"member": "Ti(CH3)Cl3 + SiH2 → Ti(SiH2Cl)(CH3)Cl2", "note": "Its own record has doubts.", "ωB97M-V": -131.8, "PW6B95-D3(BJ)": -136.0, "PBE0-D3(BJ)": -145.8, "r²SCAN-D4": -137.1}], "agreement": {"margin": 4.0, "all methods": {"on_each_member's_sign": {"agree": 3, "disagree": 0}, "on_each_pair's_order": {"agree": 3, "disagree": 0}}, "PW6B95-D3(BJ) against ωB97M-V": {"on_each_member's_sign": {"agree": 3, "disagree": 0}, "on_each_pair's_order": {"agree": 3, "disagree": 0}, "mean_difference": -3.0, "mean_absolute_difference_as_percent_of_the_mean_size": 4.0, "mean_absolute_difference_in_changes_between_members_as_percent_of_their_mean_size": 2.1}, "PBE0-D3(BJ) against ωB97M-V": {"on_each_member's_sign": {"agree": 3, "disagree": 0}, "on_each_pair's_order": {"agree": 3, "disagree": 0}, "mean_difference": -15.0, "mean_absolute_difference_as_percent_of_the_mean_size": 19.9, "mean_absolute_difference_in_changes_between_members_as_percent_of_their_mean_size": 2.4}, "r²SCAN-D4 against ωB97M-V": {"on_each_member's_sign": {"agree": 3, "disagree": 0}, "on_each_pair's_order": {"agree": 3, "disagree": 0}, "mean_difference": -7.07, "mean_absolute_difference_as_percent_of_the_mean_size": 9.4, "mean_absolute_difference_in_changes_between_members_as_percent_of_their_mean_size": 5.0}}}, {"quantity": "the enthalpy of the fastest path's highest saddle over the free reactants at 298 K, in kJ/mol", "methods_and_checks": ["Single points in def2-TZVPD in PySCF, on ωB97X-D3(BJ) structures (or in a few cases ωB97X-V's) that the learned potential OrbMol-v2 proposed, with harmonic thermal terms. Each is one reaction of free molecules in the gas, which was listed by rule, and the pair may react faster in another way. Against measurements on small molecules, ωB97M-V missed three of our five marks. Its reaction enthalpies are off by 7 kJ/mol on average (8%) in 27 cases with no transition metal, which passed, and by 20 (24%) in 14 with one, which missed. Its 16 rates of abstraction are off threefold on average, which passed. Its 12 other rates are off twentyfold, and their changes between like cases by 106%, which missed. The worst are its only two of transition metals: Ti(NMe2)4 with NH3 is ten million times too slow, for no known reason, and Fe(CO)4 with H2, which changes spin, 20,000 times too fast. Its 20 activation energies are off by 7 kJ/mol (42%), which missed. In that order CCSD(T), which lacks that Ti case, is off by 6%, 16%, elevenfold, eightfold and 21%. Four more cases have no calculated rate. Nearly all the rates are of silanes and germanes, and none is of Mo, W, Ru, Rh or Ir, nor of an exchange between centres, a silylation, an addition to an oxo or a transfer of O."], "members": [{"member": "Ti(CH3)Cl3 + SiF2 → Ti(SiClF2)(CH3)Cl2", "note": "Its own record has doubts.", "ωB97M-V": 2.1, "PW6B95-D3(BJ)": -8.2, "PBE0-D3(BJ)": -15.1, "r²SCAN-D4": -15.5}, {"member": "Ti(CH3)Cl3 + SiH2 → Ti(SiH2Cl)(CH3)Cl2", "note": "Its own record has doubts.", "ωB97M-V": -130.6, "PW6B95-D3(BJ)": -136.9, "PBE0-D3(BJ)": -145.5, "r²SCAN-D4": -138.7}], "agreement": {"margin": 4.0, "all methods": {"on_each_member's_sign": {"agree": 1, "disagree": 0, "too_close_to_tell": 1}, "on_each_pair's_order": {"agree": 1, "disagree": 0}}, "PW6B95-D3(BJ) against ωB97M-V": {"on_each_member's_sign": {"agree": 1, "disagree": 0, "too_close_to_tell": 1}, "on_each_pair's_order": {"agree": 1, "disagree": 0}, "mean_difference": -8.3, "mean_absolute_difference_as_percent_of_the_mean_size": 12.5, "mean_absolute_difference_in_changes_between_members_as_percent_of_their_mean_size": 3.0}, "PBE0-D3(BJ) against ωB97M-V": {"on_each_member's_sign": {"agree": 1, "disagree": 0, "too_close_to_tell": 1}, "on_each_pair's_order": {"agree": 1, "disagree": 0}, "mean_difference": -16.1, "mean_absolute_difference_as_percent_of_the_mean_size": 24.2, "mean_absolute_difference_in_changes_between_members_as_percent_of_their_mean_size": 1.7}, "r²SCAN-D4 against ωB97M-V": {"on_each_member's_sign": {"agree": 1, "disagree": 0, "too_close_to_tell": 1}, "on_each_pair's_order": {"agree": 1, "disagree": 0}, "mean_difference": -12.8, "mean_absolute_difference_as_percent_of_the_mean_size": 19.4, "mean_absolute_difference_in_changes_between_members_as_percent_of_their_mean_size": 7.2}}}]}